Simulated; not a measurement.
{"series": "Adsorption of C2H6 on layered materials", "what_changes": "the material", "about": "These values are gathered from the members' own records, and the series may have further members that aren't given here. A pair of members is compared in the methods that have both. The methods disagree on it if two put it in opposite orders, each by more than any stated margin, and it's otherwise too close to tell if one is within that margin. Signs are counted likewise. A percentage is null where the mean size is within the margin. Agreement between methods doesn't show that they're right.", "quantities": [{"quantity": "adsorption energy, in eV", "methods_and_checks": ["Plane-wave PAW DFT, with one adsorbate in a periodic slab's cell. A learned potential proposed the poses, r²SCAN+rVV10 relaxed the best, and the other functionals took its lowest structure, which they relaxed again on metals and left as it was elsewhere, so another form may be lower in them. Each value is for the lowest structure found in which the adsorbate stays whole, counted from the clean slab and the free adsorbate, and is negative for binding. A member that reacted in every start, or in effect in its lowest structure, is missing. Reactions weren't searched for and no barrier was calculated, so a member with no remark on a lower product may be only metastable too. Members can also differ in their cell, as each one's coverage shows, and unlike surfaces in their slab's thickness and in how fully they're ended."], "members": [{"member": "a free sheet of graphene", "note": "0.8 per nm²; no bond to the surface", "r²SCAN+rVV10": -0.2, "rev-vdW-DF2": -0.2, "RPBE-D3": -0.22}, {"member": "a free monolayer of MoS₂", "note": "0.7 per nm²; no bond to the surface; its class is unchecked against measurements", "r²SCAN+rVV10": -0.19, "rev-vdW-DF2": -0.19, "RPBE-D3": -0.24, "HSE06-D3": -0.28, "ωB97M-V": -0.24}, {"member": "a free monolayer of WS₂", "note": "0.7 per nm²; no bond to the surface; its class is unchecked against measurements", "r²SCAN+rVV10": -0.19, "rev-vdW-DF2": -0.19, "RPBE-D3": -0.25, "HSE06-D3": -0.29, "ωB97M-V": -0.24}], "agreement": {"margin": 0.05, "all methods": {"on_each_member's_sign": {"agree": 3, "disagree": 0}, "on_each_pair's_order": {"agree": 0, "disagree": 0, "too_close_to_tell": 3}}, "rev-vdW-DF2 against r²SCAN+rVV10": {"on_each_member's_sign": {"agree": 3, "disagree": 0}, "on_each_pair's_order": {"agree": 0, "disagree": 0, "too_close_to_tell": 3}, "mean_difference": 0.0, "mean_absolute_difference_as_percent_of_the_mean_size": 0.0, "mean_absolute_difference_in_changes_between_members_as_percent_of_their_mean_size": null}, "RPBE-D3 against r²SCAN+rVV10": {"on_each_member's_sign": {"agree": 3, "disagree": 0}, "on_each_pair's_order": {"agree": 0, "disagree": 0, "too_close_to_tell": 3}, "mean_difference": -0.0433, "mean_absolute_difference_as_percent_of_the_mean_size": 22.4, "mean_absolute_difference_in_changes_between_members_as_percent_of_their_mean_size": null}, "HSE06-D3 against r²SCAN+rVV10": {"on_each_member's_sign": {"agree": 2, "disagree": 0}, "on_each_pair's_order": {"agree": 0, "disagree": 0, "too_close_to_tell": 1}, "mean_difference": -0.095, "mean_absolute_difference_as_percent_of_the_mean_size": 50.0, "mean_absolute_difference_in_changes_between_members_as_percent_of_their_mean_size": null}, "ωB97M-V against r²SCAN+rVV10": {"on_each_member's_sign": {"agree": 2, "disagree": 0}, "on_each_pair's_order": {"agree": 0, "disagree": 0, "too_close_to_tell": 1}, "mean_difference": -0.05, "mean_absolute_difference_as_percent_of_the_mean_size": 26.3, "mean_absolute_difference_in_changes_between_members_as_percent_of_their_mean_size": null}}}]}